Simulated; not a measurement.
{"property": "nucleation of a metal on a surface: a small cluster, flat against heaped", "metal": "Mn", "atoms": 3, "substrate": "bare GaAs(110)", "series": ["Mn clusters on bare GaAs(110), by the number of atoms", "Clusters of 3 atoms on bare GaAs(110), by the metal", "Clusters of 3 Mn atoms, by the substrate"], "slab": "The slab was cut from the bulk crystal, with 5 atomic layers and a bare, relaxed back. The lowest 2 are held. Its cell has 60 atoms.", "method": "Plane-wave PAW DFT, with a dipole correction, a 2×2 k-mesh shifted off Γ and 0.03 eV of Gaussian smearing, from which the energies are extrapolated to none. r²SCAN+rVV10 (cutoff 510 eV) chose the structures. PBEsol (420 eV) and rev-vdW-DF2 (420 eV) relaxed those again wherever they give a value, with no wider search. All are on r²SCAN+rVV10's lattice. In the DFT code each final energy had a search for lower electronic states with collinear spins, which doesn't try every magnetic order. There is no spin–orbit, zero-point or thermal term, and no vibrations were calculated. The free atom is in each method's lowest state, which needn't be the real atom's.", "search": "The learned potentials PET-MAD-S v1.6.0 and PET-OMat-S v1.0.0 (with D3) and a third one relaxed 390 random, grown and altered starts, and any that split or came within 4.3 Å of its periodic image was dropped. r²SCAN+rVV10 at 450 eV on a 1×1 k-mesh shifted off Γ began to relax 19 of their low structures, and went on with 7, of which 3 had the full settings. A potential also chose some of the relaxations' steps, but every structure here ends on DFT's own forces (at most 0.06 eV/Å, or 0.08 in the other relaxed methods).", "definitions": "A cluster is heaped if an atom sits on top of others, or stands over 1.2 Å above one and clearly further from the slab, so an upright one counts. Any other is called flat, and can be tilted, puckered or even three-dimensional. Either may be a saddle. One under which a bond of the slab has parted counts apart, as reacted. Reactions, alloying and defects weren't searched for. But for their difference, the energies are of the lower of flat and heaped, and a positive binding is a gain.", "known_errors": "This method missed our own marks against measurements. In r²SCAN+rVV10, dimers' binding on metals had a median error of 47% (0.09 eV; always guessing the measured median gives 34%), too strong in 6 of 14, with the right sign in 10 of 11 changes over 0.1 eV. Lone atoms' binding, nearly all on metals, had a median error of 26% (0.53 eV; always guessing the measured median gives 15%), too strong in 21 of 26, with the right sign in 48 of 62 changes over 0.1 eV. Whether the flat cluster of six is the lower gave the observed wetting in 50 of 59 pairs, and wrongly said 'wets' in 9 and 'does not wet' in 0, while guessing that metals alone are wetted gets 50. No nitride, silica or passivated face was among these. A search of twice the effort from another seed, on 25 random pairs of this sort, ended over 0.1 eV lower for 8 of 129 structures and as much higher for 1 (by at most 1.2 eV, or 11% of that one's binding against free atoms). It found 6 forms that the first hadn't, and missed 3. With a denser mesh (and a metal one layer thicker) or a wider sheet, the binding per atom of 12 clusters of four against free atoms moved by at most 0.09 eV (2%). Heaped less flat moved by at most 0.11 eV (10% of its mean size), but for one case whose new search missed the lowest heap, by 2.0 eV.", "doubts": ["Some of these results are doubtful; see the notes after them."], "note": "Its heaped form reaches 2.4 Å deeper than the flat one, into the surface or a hollow of it, and so isn't a mound on top.", "energies_eV": {"heaped less flat, for the whole cluster (positive if flat is lower)": {"r²SCAN+rVV10": 0.22, "PBEsol": -0.23, "rev-vdW-DF2": -0.11}, "binding per atom, against lone adatoms": {"r²SCAN+rVV10": 0.18, "PBEsol": 0.36, "rev-vdW-DF2": 0.33}, "binding of the last atom, against a lone adatom": {"r²SCAN+rVV10": 0.34, "PBEsol": 0.46, "rev-vdW-DF2": 0.45}, "binding per atom, against free atoms": {"r²SCAN+rVV10": 2.51, "PBEsol": 2.96, "rev-vdW-DF2": 2.47}}, "agreement_on_the_sign": {"heaped less flat, for the whole cluster (positive if flat is lower)": "the methods disagree", "binding per atom, against lone adatoms": "all 3 methods agree"}, "reacted_over_the_lowest_intact_in_r²SCAN+rVV10_eV": -0.63, "structures_in_r²SCAN+rVV10": {"surface_cell_ang": [[11.98, 0.0], [0.0, 11.3]], "flat": {"shape": "planar", "raised_atoms": 0, "distances_between_neighbours_ang": [2.77, 2.77], "each_atom's_nearest_in_the_slab_ang": ["As 2.57, Ga 2.67, As 2.68, As 2.86", "As 2.52, Ga 2.62, Ga 2.62", "As 2.57, Ga 2.67, As 2.68, As 2.85"], "heights_over_the_clean_slab's_highest_atom_but_H_ang": [0.38, 1.15, 0.38], "largest_move_of_a_slab_atom_but_H_ang": 1.33, "bader_charge_e": 1.89, "atoms'_Hirshfeld_moments_muB": [4.5, -4.5, 4.5], "moment_of_the_cell_muB": 5.0, "highest_filled_and_lowest_empty_level_on_the_mesh_from_the_vacuum_eV": [-4.77, -3.89], "binding_within_the_cluster_lifted_off_and_frozen_eV": 1.63, "binding_of_that_frozen_cluster_to_the_slab_eV": 5.9, "distance_to_its_periodic_image_ang": 8.1, "atoms_from_its_middle_ang": ["Mn 1.92 -0.61 -0.26", "Mn 0.00 1.22 0.52", "Mn -1.92 -0.61 -0.26"], "nearest_slab_atoms_ang": ["As 0.00 3.44 -0.68", "As -3.92 -2.19 -0.63", "As 3.92 -2.19 -0.63", "Ga -2.05 1.98 -0.92", "Ga 2.05 1.98 -0.92", "As 0.00 -2.39 -0.84", "As -2.02 0.42 -2.92", "As 2.02 0.42 -2.92", "Ga 2.12 -3.52 -1.37", "Ga -2.12 -3.52 -1.37", "Ga -3.98 -1.07 -2.84", "Ga 3.98 -1.07 -2.84", "Ga 0.00 -0.99 -2.98"]}, "heaped": {"shape": "planar", "raised_atoms": 1, "distances_between_neighbours_ang": [2.8, 3.21], "each_atom's_nearest_in_the_slab_ang": ["As 2.47, As 2.52, As 2.56, As 2.60, Ga 2.80", "As 2.46, Ga 2.58, As 2.66, As 2.77", "Ga 2.50, As 2.57"], "heights_over_the_clean_slab's_highest_atom_but_H_ang": [-2.01, 0.27, 0.67], "largest_move_of_a_slab_atom_but_H_ang": 1.31, "bader_charge_e": 2.33, "atoms'_Hirshfeld_moments_muB": [4.1, 4.4, -4.5], "moment_of_the_cell_muB": 5.0, "highest_filled_and_lowest_empty_level_on_the_mesh_from_the_vacuum_eV": [-4.88, -3.88], "binding_within_the_cluster_lifted_off_and_frozen_eV": 1.3, "binding_of_that_frozen_cluster_to_the_slab_eV": 6.01, "distance_to_its_periodic_image_ang": 9.2, "atoms_from_its_middle_ang": ["Mn 0.65 1.46 -1.65", "Mn -1.63 -1.19 0.62", "Mn 0.98 -0.27 1.03"], "nearest_slab_atoms_ang": ["As -3.38 -2.89 0.27", "As 0.66 2.89 0.36", "Ga 2.81 1.34 0.49", "As 2.65 -0.06 -1.85", "As 0.60 2.78 -3.85", "As 0.54 -2.69 0.28", "Ga -1.36 1.37 0.43", "As -1.42 -0.08 -1.91", "Ga 0.48 4.25 -1.73", "Ga 2.67 1.33 -3.88", "Ga 0.62 -1.56 -1.94", "Ga -3.44 -1.62 -1.85", "Ga -1.48 1.37 -3.91"]}, "reacted": {"shape": "planar", "distances_between_neighbours_ang": [2.81, 2.96], "each_atom's_nearest_in_the_slab_ang": ["As 2.47, Ga 2.55, As 2.60, As 2.76", "Ga 2.48, As 2.59, Ga 2.81", "As 2.49, As 2.49, As 2.55, Ga 2.66"], "heights_over_the_clean_slab's_highest_atom_but_H_ang": [0.17, 0.46, -0.28], "slab_bonds_parted": {"As–Ga": 2}, "largest_move_of_a_slab_atom_but_H_ang": 3.07, "bader_charge_e": 2.35, "atoms'_Hirshfeld_moments_muB": [4.2, -4.5, -4.3], "moment_of_the_cell_muB": -5.0, "highest_filled_and_lowest_empty_level_on_the_mesh_from_the_vacuum_eV": [-4.64, -3.61], "distance_to_its_periodic_image_ang": 7.8, "atoms_from_its_middle_ang": ["Mn -0.89 0.62 0.06", "Mn 1.69 1.68 0.34", "Mn -0.80 -2.30 -0.40"], "nearest_slab_atoms_ang": ["As -2.84 -0.89 -0.17", "Ga 3.50 3.37 0.11", "As -0.75 -3.82 -2.37", "As 1.27 -0.82 -0.20", "Ga -0.63 3.14 -0.27", "Ga -0.52 -4.78 0.55", "As -0.76 1.80 -2.43", "As 3.19 1.94 -2.23", "Ga -2.78 0.37 -2.34", "Ga 1.27 0.40 -2.45", "As 1.23 4.79 -0.19"]}}, "lone_adatom": {"binding_against_the_free_atom_eV": {"r²SCAN+rVV10": 2.33, "PBEsol": 2.59, "rev-vdW-DF2": 2.15}, "in_r²SCAN+rVV10": {"each_atom's_nearest_in_the_slab_ang": ["Ga 2.51, As 2.68, As 2.68"], "heights_over_the_clean_slab's_highest_atom_but_H_ang": [0.55], "largest_move_of_a_slab_atom_but_H_ang": 0.72, "bader_charge_e": 0.76, "atoms'_Hirshfeld_moments_muB": [4.7], "moment_of_the_cell_muB": 5.0, "highest_filled_and_lowest_empty_level_on_the_mesh_from_the_vacuum_eV": [-4.83, -3.7]}}, "free_atom's_unpaired_electrons": {"r²SCAN+rVV10": 5.0, "PBEsol": 5.0, "rev-vdW-DF2": 5.0, "HSE06+D3(BJ)": 5.0}, "clean_slab_in_r²SCAN+rVV10": {"band_edges_from_the_vacuum_on_a_2x2_mesh_through_Gamma_eV": [-5.17, -4.16]}, "other_runs": "Those of the lone adatom, the clean slab and the other references are in this pair's record of two atoms, and each smaller cluster's in its own.", "notes_on_the_results": {"doubts": ["An atom of the heaped cluster of 2 lies 2.0 Å below the slab's highest atom but H, and so in the surface or a hollow of it.", "Under the flat cluster, a slab atom over 4.5 Å away moved by 1.3 Å, so its energy may include a change of the surface itself.", "An atom of the heaped cluster lies 2.0 Å below the slab's highest atom but H, and so in the surface or a hollow of it.", "The lowest cluster of 2 lies at another depth than this size's, by over 1.5 Å. So a binding that counts from such a one includes a change of place, and can be large and of either sign.", "With 3 Mn a reacted structure lies lower in r²SCAN+rVV10, so the intact ones that the energies use are only metastable."]}, "run_times": ["relaxations with a learned potential, and not DFT, 4 runs (63 atoms): 1 to 15 s each on one shared H100.", "search for a cluster's structures on the learned potential PET-MAD-S v1.6.0 (63 atoms): 668 s on 8 vCPUs (AMD EPYC).", "search for a cluster's structures on the learned potential PET-OMat-S v1.0.0 (63 atoms): 553 s on 8 vCPUs (AMD EPYC).", "r²SCAN+rVV10 points of a first look at a cluster, in the DFT code, 5 runs (63 atoms): 159 to 209 s each on 8 vCPUs (AMD EPYC).", "r²SCAN+rVV10 points of a first look at a cluster (first steps chosen on PET-MAD-S v1.6.0, corrected to them), in the DFT code, 5 runs (63 atoms): 185 to 414 s each on 8 vCPUs (AMD EPYC, AMD EPYC 9755).", "r²SCAN+rVV10 points of a first look at a cluster (first steps chosen on PET-OMat-S v1.0.0, corrected to them), in the DFT code, 9 runs (63 atoms): 173 to 260 s each on 8 vCPUs (AMD EPYC, AMD EPYC 9755).", "r²SCAN+rVV10 points that relax a cluster, in the DFT code, 2 runs (63 atoms): 59 to 123 s each on 8 vCPUs (AMD EPYC, Intel Xeon).", "r²SCAN+rVV10 points that relax a cluster (first steps chosen on PET-OMat-S v1.0.0, corrected to them), in the DFT code, 4 runs (63 atoms): 53 to 541 s each on 8 vCPUs (AMD EPYC, Intel Xeon).", "r²SCAN+rVV10 points that relax a cluster (first steps chosen on PET-MAD-S v1.6.0, corrected to them), in the DFT code (63 atoms): 472 s on 8 vCPUs (AMD EPYC).", "r²SCAN+rVV10 points that relax a cluster, with the search for lower states, in the DFT code (63 atoms): 922 s on 16 vCPUs (Intel Xeon).", "r²SCAN+rVV10 points that relax a cluster, with the search for lower states (first steps chosen on PET-OMat-S v1.0.0, corrected to them), in the DFT code, 2 runs (63 atoms): 966 to 1,045 s each on 16 vCPUs (Intel Xeon).", "PBEsol points that relax a cluster, with the search for lower states, in the DFT code (63 atoms): 548 s on 16 vCPUs (Intel Xeon).", "rev-vdW-DF2 points that relax a cluster, with the search for lower states, in the DFT code (63 atoms): 377 s on 16 vCPUs (AMD EPYC).", "r²SCAN+rVV10 single points of a cluster lifted off its slab, with the search for lower states, in the DFT code, 2 runs (3 atoms): 218 to 235 s each on 8 vCPUs (Intel Xeon).", "PBEsol points that relax a cluster, with the search for lower states (first steps chosen on PET-OMat-S v1.0.0, corrected to them), in the DFT code (63 atoms): 1,347 s on 16 vCPUs (Intel Xeon).", "rev-vdW-DF2 points that relax a cluster, with the search for lower states (first steps chosen on PET-OMat-S v1.0.0, corrected to them), in the DFT code (63 atoms): 483 s on 16 vCPUs (AMD EPYC)."]}